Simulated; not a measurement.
{"series": "Local modes of Be on a site of Ga paired with another defect, in zinc-blende GaSb", "what_changes": "the partner, with the pair's charge", "about": "These values are gathered from the members' own records, and the series may have further members that aren't given here. A pair of members is compared in the methods that have both. The methods disagree on it if two put it in opposite orders, each by more than any stated margin, and it's otherwise too close to tell if one is within that margin. Signs are counted likewise. A percentage is null where the mean size is within the margin. Agreement between methods doesn't show that they're right.", "quantities": [{"quantity": "the harmonic wavenumber of the highest local vibrational mode of the defect's light atoms and their neighbours, in cm⁻¹", "methods_and_checks": ["Plane-wave PAW DFT in VASP, by finite displacements, in cells of 64 to 224 sites. Each method relaxes the defect itself, on one fixed lattice. A mode counts as local only outside the host's phonon bands, so a defect with none may still vibrate faster than one whose mode lies in a gap between them. Another method's value is for the mode that is highest in r²SCAN, though it may not be that method's own highest. It's r²SCAN's value times their ratio, which may be from a smaller cell or fewer k-points. A small v is a vacancy. For modes of heavier atoms, r²SCAN passed a check against 45 measured lines in semiconductors, with none in an oxide. It found no mode for one. Its harmonic values of the rest were 2.0% off on average and 9% at worst, and its changes between defects in one host were 8% off, with the right sign in 269 of the 270 that were over 3%. HSE06 was about 2% off, and PBEsol and RPBE 3 to 4% too low."], "members": [{"member": "Be_Ga–v_Sb(+2)", "note": "In r²SCAN it lies 123% above the host's phonon bands. The light atom with the largest share is Be (95%), which is nearest to Sb at 2.41 Å and Sb at 2.41 Å.", "r²SCAN": 518.0, "HSE06": 526.0, "PBEsol": 514.0, "RPBE": 537.0}, {"member": "Be_Ga–v_Sb(0)", "note": "In r²SCAN it lies 121% above the host's phonon bands. The light atom with the largest share is Be (96%), which is nearest to Sb at 2.42 Å and Sb at 2.42 Å.", "r²SCAN": 513.0, "HSE06": 523.0, "PBEsol": 509.0, "RPBE": 530.0}, {"member": "Be_Ga–Ga_Sb(-1)", "note": "In r²SCAN it lies 119% above the host's phonon bands. The light atom with the largest share is Be (96%), which is nearest to Sb at 2.42 Å and Sb at 2.42 Å.", "r²SCAN": 507.0, "HSE06": 516.0, "PBEsol": 489.0}, {"member": "Be_Ga–Te_Sb(0)", "note": "In r²SCAN it lies 92% above the host's phonon bands. The light atom with the largest share is Be (96%), which is nearest to Sb at 2.48 Å and Sb at 2.48 Å.", "r²SCAN": 445.0, "HSE06": 454.0, "PBEsol": 445.0, "RPBE": 463.0}], "agreement": {"margin": 10.0, "all methods": {"on_each_member's_sign": {"agree": 4, "disagree": 0}, "on_each_pair's_order": {"agree": 3, "disagree": 0, "too_close_to_tell": 3}}, "HSE06 against r²SCAN": {"on_each_member's_sign": {"agree": 4, "disagree": 0}, "on_each_pair's_order": {"agree": 3, "disagree": 0, "too_close_to_tell": 3}, "mean_difference": 9.0, "mean_absolute_difference_as_percent_of_the_mean_size": 1.8, "mean_absolute_difference_in_changes_between_members_as_percent_of_their_mean_size": 2.7}, "PBEsol against r²SCAN": {"on_each_member's_sign": {"agree": 4, "disagree": 0}, "on_each_pair's_order": {"agree": 4, "disagree": 0, "too_close_to_tell": 2}, "mean_difference": -6.5, "mean_absolute_difference_as_percent_of_the_mean_size": 1.3, "mean_absolute_difference_in_changes_between_members_as_percent_of_their_mean_size": 24.0}, "RPBE against r²SCAN": {"on_each_member's_sign": {"agree": 3, "disagree": 0}, "on_each_pair's_order": {"agree": 2, "disagree": 0, "too_close_to_tell": 1}, "mean_difference": 18.0, "mean_absolute_difference_as_percent_of_the_mean_size": 3.7, "mean_absolute_difference_in_changes_between_members_as_percent_of_their_mean_size": 2.7}}}]}